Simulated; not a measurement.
{"material": "Pnma BaI₂(001) on R-3c Ga₂O₃(10-11)", "family": "junctions of semiconductors and insulators", "design": {"substrate": "Ga2O3 R-3c", "film": "BaI2", "fit": 1}, "method": "One abrupt interface between two stoichiometric slabs in vacuum, at 0 K, with the film strained to the substrate. Indices are on the axes of each space group's standard setting. Each crystal was relaxed beforehand in r²SCAN+rVV10 in VASP. The learned potential PET-MAD ranked its faces and endings, and with D3 chose the arrangement, and but for magnetic metals and some other magnets set the film's thinning and inner displacements and each slab's far face, which DFT holds as they are. r²SCAN+rVV10 in our DFT code (PAW, 480 eV, dipole correction) relaxed up to 6 Å on each side of the interface, and the same atoms of each slab alone, for up to three pairs of endings. The values are those of the pair with the highest work of separation less the cost of its two cuts, which is the potential's less what the bare slabs gain in DFT. Band edges are those of the unstrained bulk crystals in HSE06, plus any spin–orbit shift from r²SCAN in VASP, lined up by the atoms' potentials in each slab's middle, and followed to the interface along any field there.", "check_against_measurements": {"summary": "The valence offsets were compared with published measurements on 103 pairs, whatever face was measured, and the conduction offsets on 40, many of them derived from measured gaps. They were 0.91 and 0.93 eV off (root mean square). Half of the valence offsets were within 0.38 eV, but 19 missed by over 1 eV, and the worst by 3.9 eV. Sorted afterwards, those with a face that is said to be made neutral by a partly filled plane, or with a warning of a field, did no better than predicting no change, and those with a gap of over 6 eV were about 1.2 eV off. The work and the dipole are unchecked. About a fifth of the library was added after this comparison: most of its magnets, ordered alloys and semimetals, every crystal of over 24 atoms, and those with Pr, Nd or a noble gas.", "properties": {"valence offset": {"bar": "missed, with a mean error in a change of 0.92 eV, against a bar of 0.35 and 1.76 for predicting no change", "least_change_taken_as_resolved": "0.95 eV"}, "conduction offset": {"bar": "missed, with a mean error in a change of 0.70 eV, against a bar of 0.35 and 1.42 for predicting no change", "least_change_taken_as_resolved": "0.95 eV"}}}, "known_limit": "Our DFT code often warns that a k-mesh, which is shifted off Γ, lacks the crystal's symmetry. For 107 bulk crystals with that warning, the HSE06 gaps were within 0.1 eV of VASP's. Its effect on the slabs is untested.", "warnings": ["Nothing tests how far the two crystals would react in time, or whether this interface could be grown. Other faces, endings or oxygen contents can give very different values."], "substrate": {"formula": "Ga2O3", "space_group": "R-3c", "lattice_lengths_A": [4.985, 4.985, 13.421], "face": "(10-11)", "cells_in_the_ending": 1, "outer_planes_before_relaxing": "O, Ga at 0.4 Å, O at 0.8 Å, Ga at 1.2 Å", "on_the_relaxed_bare_face": "each element's outermost atom lies at a depth of 0.0 Å for O and 0.7 Å for Ga", "hse06_gap_eV": 4.63, "r2scan_rvv10_gap_without_spin_orbit_coupling_eV": 3.53, "spin_orbit_coupling_included": true, "bare_ionisation_energy_eV": 9.11, "bare_electron_affinity_eV": 4.48}, "film": {"formula": "BaI2", "space_group": "Pnma", "lattice_lengths_A": [8.895, 5.285, 10.696], "face": "(001)", "cells_in_the_ending": 1, "outer_planes_before_relaxing": "I, Ba at 0.5 Å, I at 1.0 Å, I at 2.5 Å", "on_the_relaxed_bare_face": "each element's outermost atom lies at a depth of 0.0 Å for I and 0.9 Å for Ba", "note": "The lattice lengths are the unstrained crystal's, and the bare levels the strained film's.", "hse06_gap_eV": 3.9, "r2scan_rvv10_gap_without_spin_orbit_coupling_eV": 3.68, "spin_orbit_coupling_included": true, "bare_ionisation_energy_eV": 5.98, "bare_electron_affinity_eV": 2.08}, "fit": "1 cell of BaI₂(001) on 2 of Ga₂O₃(10-11), with [010] along [1-10-1], in 46.9 Å² and 114 atoms; the film is strained by +3.6% and −3.8% in the plane and +0.3% along its normal", "values": {"valence_offset_eV": 2.7, "conduction_offset_eV": 1.96, "work_of_separation_J_per_m2": 0.67, "shortest_distance_across_A": 2.75, "interface_dipole_eV": -0.44, "alignment": "staggered (type II), with the lower conduction edge in Ga₂O₃ and the higher valence edge in BaI₂"}, "standard_errors": {}, "definitions": {"valence_offset_eV": "The film's valence edge less the substrate's.", "conduction_offset_eV": "The film's conduction edge less the substrate's.", "work_of_separation_J_per_m2": "The energy to part the interface into two relaxed slabs, with the film still strained.", "shortest_distance_across_A": "The shortest distance between an atom of the substrate and one of the film.", "interface_dipole_eV": "How far joining raises the film's levels against the substrate's, from where a common vacuum level puts them."}, "search": ["the learned potential PET-MAD, with D3's dispersion, relaxed 32 placings, and has a work of separation of 0.69 J/m² for this one", "Ga₂O₃ ends, before relaxing and in one cell of its face, in O, Ga at 0.4 Å, O at 0.8 Å, Ga at 1.2 Å", "BaI₂ ends, before relaxing and in one cell of its face, in I, Ba at 0.5 Å, I at 1.0 Å, I at 2.5 Å"], "other_endings": [], "bonding": "shortest distance across 2.75 Å (I–Ga, the film's atom first); contacts within 1.17 times their covalent radii and 0.7 Å of both atoms' shortest: I–Ga 4.3 per nm² at 2.75–2.80 Å, Ba–O 8.5 per nm² at 2.78–3.19 Å", "structure": {"cell_A": [[2.493, 4.7, 0.0], [-7.478, 4.7, 0.0], [0.0, 0.0, 53.76]], "symbols": "O Ga O Ga O O Ga O Ga O O Ga O Ga O O Ga O Ga O O Ga O Ga O O Ga O Ga O O Ga O Ga O O Ga O Ga O O Ga O Ga O O Ga O Ga O O Ga O Ga O O Ga O Ga O O Ga O Ga O O Ga O Ga O O Ga O Ga O O Ga O Ga O O Ga O Ga O O Ga O Ga O I Ba I I Ba I I Ba I I Ba I I Ba I I Ba I I Ba I I Ba I", "substrate_atoms": 90, "positions_from_the_learned_potential_A": [[1.04, 4.53, 7.23], [-4.93, 8.63, 7.97], [-1.2, 2.56, 8.08], [-4.69, 5.67, 8.44], [-6.52, 5.42, 8.72], [-5.77, 7.85, 9.53], [0.03, 2.32, 9.63], [-3.9, 5.65, 10.2], [-4.99, 8.99, 10.78], [-0.74, 3.58, 10.97], [-6.7, 6.02, 11.44], [-4.98, 5.3, 11.8], [1.49, 3.94, 12.32], [0.0, 2.58, 12.69], [-4.23, 6.54, 13.07], [-0.76, 4.33, 13.51], [-4.99, 8.28, 13.88], [0.98, 2.24, 14.31], [-4.99, 5.59, 14.75], [-3.25, 4.85, 15.12], [-4.23, 7.34, 15.56], [0.0, 1.89, 15.94], [-5.97, 5.25, 16.37], [-4.99, 8.6, 16.8], [0.76, 3.16, 17.18], [-3.25, 5.65, 17.62], [-4.99, 4.91, 17.99], [-1.51, 3.56, 18.42], [0.0, 2.22, 18.86], [-5.74, 6.17, 19.23], [0.76, 3.96, 19.67], [-4.98, 7.92, 20.04], [-1.0, 1.87, 20.43], [-4.99, 5.21, 20.92], [-1.72, 4.46, 21.31], [-5.75, 6.91, 21.77], [-0.03, 1.53, 21.97], [-3.95, 4.86, 22.52], [-4.9, 8.14, 23.06], [-0.81, 2.69, 23.3], [-6.54, 4.95, 24.23], [0.18, 4.58, 24.17], [1.36, 3.05, 24.54], [-0.05, 1.8, 24.84], [-4.03, 6.06, 25.49], [-3.95, 4.53, 7.23], [-2.44, 3.93, 7.97], [-3.69, 7.26, 8.08], [0.3, 5.67, 8.44], [-1.53, 5.42, 8.72], [-3.28, 3.15, 9.53], [-2.47, 7.02, 9.63], [-1.4, 0.95, 10.2], [-2.5, 4.29, 10.78], [-3.23, 8.27, 10.97], [-1.72, 6.02, 11.44], [0.01, 5.3, 11.8], [-3.5, 3.94, 12.32], [-2.49, 7.28, 12.69], [-1.74, 1.84, 13.07], [-5.74, 4.33, 13.51], [-2.49, 3.58, 13.88], [-1.51, 6.94, 14.31], [0.0, 5.59, 14.75], [1.74, 4.85, 15.12], [-1.74, 2.64, 15.56], [-2.49, 6.59, 15.94], [-0.98, 5.25, 16.37], [-2.49, 3.9, 16.8], [-4.23, 3.16, 17.18], [-0.76, 0.95, 17.62], [0.0, 4.91, 17.99], [-4.01, 8.26, 18.42], [-2.49, 6.92, 18.86], [-0.76, 6.17, 19.23], [-4.23, 3.96, 19.67], [-2.5, 3.22, 20.04], [-3.49, 6.57, 20.44], [-0.0, 5.2, 20.91], [-6.71, 4.47, 21.34], [-3.23, 2.22, 21.75], [-2.49, 6.19, 22.0], [1.08, 4.85, 22.51], [-2.53, 3.48, 23.06], [-3.23, 7.32, 23.26], [-1.6, 5.12, 23.94], [-4.68, 4.86, 24.28], [-3.64, 3.29, 24.63], [-2.36, 6.57, 24.9], [1.01, 5.55, 25.45], [-4.43, 4.97, 46.53], [-1.45, 6.34, 45.63], [1.52, 4.44, 45.72], [-1.74, 3.44, 43.81], [-6.36, 6.21, 43.56], [-3.09, 7.41, 42.8], [0.67, 5.1, 41.09], [-2.65, 3.99, 40.55], [-5.59, 5.89, 40.04], [-2.23, 6.86, 38.52], [-5.17, 8.76, 38.01], [-1.01, 2.96, 37.47], [-4.74, 5.31, 35.72], [-1.43, 6.42, 35.19], [1.52, 4.51, 34.67], [-1.85, 3.54, 33.16], [-6.38, 6.34, 32.64], [-3.07, 7.45, 32.11], [0.78, 5.16, 30.51], [-2.55, 4.14, 29.9], [-5.49, 5.79, 29.22], [-1.85, 6.86, 27.67], [-4.91, 8.42, 26.93], [-0.65, 3.19, 27.16]], "relaxed_positions_A": [[1.04, 4.53, 7.23], [-4.93, 8.63, 7.97], [-1.2, 2.56, 8.08], [-4.69, 5.67, 8.44], [-6.52, 5.42, 8.72], [-5.77, 7.85, 9.53], [0.03, 2.32, 9.63], [-3.9, 5.65, 10.2], [-4.99, 8.99, 10.78], [-0.74, 3.58, 10.97], [-6.7, 6.02, 11.44], [-4.98, 5.3, 11.8], [1.49, 3.94, 12.32], [0.0, 2.58, 12.69], [-4.23, 6.54, 13.07], [-0.76, 4.33, 13.51], [-4.99, 8.28, 13.88], [0.98, 2.24, 14.31], [-4.99, 5.59, 14.75], [-3.25, 4.85, 15.12], [-4.23, 7.34, 15.56], [0.0, 1.89, 15.94], [-5.97, 5.25, 16.37], [-4.99, 8.6, 16.8], [0.76, 3.16, 17.18], [-3.25, 5.65, 17.62], [-4.99, 4.91, 17.99], [-1.51, 3.56, 18.42], [0.0, 2.22, 18.86], [-5.74, 6.17, 19.23], [0.76, 3.96, 19.67], [-4.98, 7.91, 20.06], [-1.0, 1.87, 20.43], [-4.99, 5.2, 20.92], [-1.72, 4.47, 21.3], [-5.75, 6.92, 21.76], [-0.03, 1.52, 21.98], [-3.95, 4.86, 22.51], [-4.9, 8.14, 23.08], [-0.81, 2.7, 23.28], [-6.56, 4.99, 24.16], [0.17, 4.59, 24.16], [1.36, 3.07, 24.54], [-0.06, 1.82, 24.84], [-4.05, 6.07, 25.48], [-3.95, 4.53, 7.23], [-2.44, 3.93, 7.97], [-3.69, 7.26, 8.08], [0.3, 5.67, 8.44], [-1.53, 5.42, 8.72], [-3.28, 3.15, 9.53], [-2.47, 7.02, 9.63], [-1.4, 0.95, 10.2], [-2.5, 4.29, 10.78], [-3.23, 8.27, 10.97], [-1.72, 6.02, 11.44], [0.01, 5.3, 11.8], [-3.5, 3.94, 12.32], [-2.49, 7.28, 12.69], [-1.74, 1.84, 13.07], [-5.74, 4.33, 13.51], [-2.49, 3.58, 13.88], [-1.51, 6.94, 14.31], [0.0, 5.59, 14.75], [1.74, 4.85, 15.12], [-1.74, 2.64, 15.56], [-2.49, 6.59, 15.94], [-0.98, 5.25, 16.37], [-2.49, 3.9, 16.8], [-4.23, 3.16, 17.18], [-0.76, 0.95, 17.62], [0.0, 4.91, 17.99], [-4.01, 8.26, 18.42], [-2.49, 6.92, 18.86], [-0.76, 6.17, 19.23], [-4.23, 3.96, 19.67], [-2.5, 3.22, 20.05], [-3.49, 6.57, 20.44], [-0.0, 5.2, 20.91], [-6.71, 4.47, 21.33], [-3.23, 2.23, 21.74], [-2.49, 6.19, 22.02], [1.07, 4.86, 22.5], [-2.54, 3.48, 23.07], [-3.24, 7.33, 23.26], [-1.61, 5.15, 23.9], [-4.7, 4.87, 24.27], [-3.66, 3.3, 24.62], [-2.37, 6.57, 24.92], [1.0, 5.57, 25.43], [-4.37, 4.94, 46.51], [-1.39, 6.31, 45.6], [1.58, 4.41, 45.7], [-1.68, 3.41, 43.79], [-6.3, 6.18, 43.54], [-3.03, 7.38, 42.78], [0.73, 5.07, 41.07], [-2.59, 3.96, 40.53], [-5.53, 5.86, 40.02], [-2.17, 6.83, 38.5], [-5.11, 8.73, 37.99], [-0.95, 2.93, 37.45], [-4.68, 5.28, 35.7], [-1.37, 6.39, 35.17], [1.58, 4.48, 34.65], [-1.79, 3.51, 33.14], [-6.32, 6.31, 32.62], [-3.01, 7.42, 32.09], [0.8, 5.16, 30.43], [-2.56, 4.12, 29.92], [-5.47, 5.78, 29.2], [-1.85, 6.85, 27.66], [-4.93, 8.43, 26.96], [-0.67, 3.2, 27.14]], "largest_force_eV_per_A": 0.047}, "run_times": ["structure search with the learned potential PET-MAD and D3 (114 atoms): 360 s on 16 vCPUs (AMD EPYC).", "r²SCAN+rVV10 potentials and edges of a bulk crystal in our DFT code, 2 runs (10 to 12 atoms): 5 to 6 s each on 16 vCPUs (AMD EPYC).", "HSE06 band edges of a bulk crystal in our DFT code, 2 runs (10 to 12 atoms): 7 to 20 s each on 16 vCPUs (AMD EPYC).", "r²SCAN+rVV10 relaxation of a slab in our DFT code, 3 runs (24 to 114 atoms): 16 to 487 s each on 16 vCPUs (AMD EPYC, Intel Xeon).", "r²SCAN+rVV10 single point of a slab in our DFT code, 3 runs (24 to 114 atoms): 25 to 190 s each on 16 vCPUs (AMD EPYC, Intel Xeon)."]}